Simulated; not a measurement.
{"formula": "YAs3O9", "space_group": "Cc", "property": "elastic stiffness", "method": {"name": "r²SCAN, from the stresses under strains of about 1% with the atoms relaxed, at 0 K", "program": "dft", "known_error": "In our tests of r²SCAN on semiconductors and insulators without moments, the bulk modulus was typically 6% from the measured one (167 crystals), and the shear modulus 4%, mostly too high (57)."}, "notes": ["The constants are the independent ones, in Voigt's notation, with x along a and y in the plane of a and b.", "The first three moduli are a polycrystal's, as Hill's means of Reuss's and Voigt's bounds, and they give the sound speeds and the Debye temperature. The hydrostatic bulk modulus is a single crystal's, in the limit of zero pressure. The minimum conductivity is Cahill's estimate of what vibrations alone would carry in the same solid fully disordered, at high temperature, and isn't the crystal's.", "An elastically stable crystal can still have unstable vibrations.", "The remaining notes are on the crystal's structure and ground state.", "The gap in r²SCAN is typically 20 to 30% too narrow, by our tests."], "structure": {"cell": {"a": 14.724, "b": 6.96, "c": 10.48, "beta": 128.08}, "sites": [["Y", "4a", 0, 0.2298, 0], ["As", "4a", 0.1464, 0.4187, 0.8317], ["As", "4a", 0.2606, 0.0714, 0.7826], ["As", "4a", 0.3542, 0.3905, 0.6691], ["O", "4a", 0.0558, 0.3177, 0.8525], ["O", "4a", 0.0982, 0.4853, 0.1577], ["O", "4a", 0.1304, 0.0138, 0.6216], ["O", "4a", 0.2212, 0.4001, 0.4761], ["O", "4a", 0.2581, 0.2569, 0.8939], ["O", "4a", 0.3413, 0.1626, 0.7252], ["O", "4a", 0.3435, 0.0946, 0.4151], ["O", "4a", 0.3607, 0.4456, 0.287], ["O", "4a", 0.463, 0.3802, 0.6642]], "relaxed_in": "r²SCAN", "starting_structure": "a guess, made by putting other elements into another crystal's structure, and relaxing or resizing it with learned potentials"}, "values": {"bulk_modulus_GPa": 30.1, "shear_modulus_GPa": 20.7, "young_modulus_GPa": 50.5, "poisson_ratio": 0.22, "elastically_stable": true, "elastic_constants_GPa": {"C11": 76.2, "C12": 23.2, "C13": 12.9, "C22": 56.7, "C23": 21.0, "C33": 39.8, "C44": 24.6, "C55": 18.3, "C66": 28.5, "C15": -10.8, "C25": -1.3, "C35": -2.9, "C46": 2.7}, "density_g_per_cm3": 3.6, "hydrostatic_bulk_modulus_GPa": 28.4, "bulk_modulus_bounds_GPa": [28.4, 31.9], "shear_modulus_bounds_GPa": [19.4, 22.0], "universal_anisotropy_index": 0.79, "bulk_over_shear_modulus": 1.46, "young_moduli_along_x_y_z_GPa": [60.7, 41.5, 31.6], "linear_compressibilities_along_x_y_z_per_TPa": [8.98, 7.08, 19.1], "longitudinal_sound_speed_km_per_s": 4.01, "transverse_sound_speed_km_per_s": 2.4, "mean_sound_speed_km_per_s": 2.65, "debye_temperature_K": 312, "minimum_lattice_thermal_conductivity_W_per_m_K": 0.76}, "ground_state": {"method": "r²SCAN", "program": "dft", "energy_above_hull_meV_per_atom": 46, "magnetic_order": "none"}, "run_times": {"this_property": ["r²SCAN relaxation in a fixed cell for the elastic constants, 9 runs (26 atoms, 45 k-points): from 12 s (2 steps) to 66 s (7 steps) on 16 vCPUs (AMD EPYC), summing to 6.2 min."]}}